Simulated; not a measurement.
{"formula": "TiNi6In", "space_group": "P4/mmm", "property": "orbital make-up of the electronic states", "method": {"name": "r²SCAN, with Löwdin's projections of the states", "program": "our DFT code", "known_error": "In our tests on 61 crystals, our DFT code and VASP agreed within 0.05 eV on a centre and 1 point on a share nine times in ten, but another choice of orbitals often changes a share by 10 to 60% of itself, and typically moves a centre by 0.1 eV, or by 0.3 for an early metal's d and 0.7 for a metal's p."}, "notes": ["Our DFT code projects the states on free atoms' orbitals, made orthogonal by Löwdin's method, and our own script averages over energy, so counts and shares are approximate.", "A shell's centre is the mean energy of the middle 80% of its filled states, over all its element's atoms, and its marks are the means around their 10% and 90% points. Its count includes its share of the bonds, so a formally empty shell has one too.", "Energies are from the Fermi level, and states are counted down to −12 eV, or −17 for Ti 3d, In 5s and In 5p. A shell may have gaps between its marks, so its centre is a mean and needn't be a level. Weight in a distant band can pull a mark far out, and the centre too.", "Densities of states are of both spins, and are converged to about 5%, except beside narrow peaks and in dips. Those at the Fermi level are averaged over about 0.1 eV, so beside a steep edge they take in its tail.", "The rest of the states lies in shells that aren't named, such as most elements' outer s, or in no orbital, as between the atoms. Most metals' empty p shells aren't projected on, so their neighbours' counts and shares take in part of that weight.", "These states are calculated without spin–orbit coupling, which would split In 5p."], "caution": "The crystal's structure or ground state is in some doubt; see the notes after the results.", "values": {"filled_shells": {"Ti 3d": {"electrons_per_atom": 2.9, "centre_eV": -2.64, "lower_mark_eV": -4.4, "upper_mark_eV": -0.9}, "Ni 3d": {"electrons_per_atom": 8.9, "centre_eV": -1.85, "lower_mark_eV": -3.5, "upper_mark_eV": -0.6}, "In 5s": {"electrons_per_atom": 1.3, "centre_eV": -6.69, "lower_mark_eV": -9.3, "upper_mark_eV": -2.0}, "In 5p": {"electrons_per_atom": 2.5, "centre_eV": -4.1, "lower_mark_eV": -7.1, "upper_mark_eV": -1.6}}, "states_at_the_fermi_level_per_eV_per_atom": 0.64, "mean_states_per_eV_per_atom_in_ranges_from_the_fermi_level": {"−1.5 to 0 eV": 2.06, "−0.3 to 0 eV": 0.88, "0 to 0.3 eV": 0.4, "0 to 1.5 eV": 0.58}, "shares_at_the_fermi_level_percent": {"Ni 3d": 87, "Ti 3d": 4, "In 5p": 2, "In 5s": 1, "the rest": 7}, "states_at_the_fermi_level_per_eV_per_atom_of_its_element": {"Ti 3d": 0.18, "Ni 3d": 0.74, "In 5s": 0.032, "In 5p": 0.1}}, "structure": {"cell": {"a": 3.64, "c": 7.232}, "sites": [["Ti", "1a", 0, 0, 0], ["Ni", "1c", 0.5, 0.5, 0], ["Ni", "1d", 0.5, 0.5, 0.5], ["Ni", "4i", 0, 0.5, 0.2382], ["In", "1b", 0, 0, 0.5]], "relaxed_in": "r²SCAN", "starting_structure": "a guess, made by putting other elements into another crystal's structure, and relaxing or resizing it with learned potentials"}, "ground_state": {"method": "r²SCAN", "program": "our DFT code", "energy_above_hull_meV_per_atom": 25, "magnetic_order": "ferromagnetic", "kind_of_order_is_decided_in_this_method": false}, "notes_on_the_results": {"notes": ["Within 1.5 eV of the Fermi level the density of states, per eV and atom and averaged over about 0.1 eV, is highest (3.14) at −1.45 eV. Within 1.5 eV of the Fermi level it is lowest (0.17) at +0.45 eV.", "The remaining notes are on the crystal's structure and ground state.", "The magnetic order is undecided, since the lowest states are too close to rank with confidence. DFT often gives a metal weak moments that the real one lacks, so this one's may not be real."]}, "run_times": {"this_property": ["Our DFT code, r²SCAN single point with density of states (8 atoms, 500 k-points, 2,916-point k-mesh for the density of states, spin-polarised): 37 s on 16 vCPUs (AMD EPYC)."]}}